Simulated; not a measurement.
{"property": "local vibrational modes of a defect", "host": "wurtzite GaN", "formula": "GaN", "defect": "an interstitial O", "symbol": "O_i", "charge": "-2", "space_group_of_the_host": "P6_3mc", "series": ["Local modes of an interstitial atom in wurtzite GaN", "Local modes of O_i in wurtzite GaN, by charge", "Local modes of O_i(-2) across hosts"], "method": "Every value is calculated by DFT, and not measured, in the plane-wave PAW program VASP 6.6.1, and is in the meta-GGA r²SCAN unless it's under another method's name. The cell has 72 sites, on the lattice of r²SCAN in our DFT code, with one mean-value k-point, a cutoff of 500 eV and the PAW files Ga_d_GW, N_GW_new and O_GW_new. Its charge has a uniform background, and its forces no correction for that. Each run began with a rough one in PBEsol, from neutral atoms, whose mismatch in charge can set off a BRMIX warning there. The form and spin that it starts from were the lowest at this charge in HSE06, in a search of many sites, shapes and spins in our DFT code, in which this charge is stable for some Fermi levels. That leaves out states whose carrier spreads into the host's bands. Such a search misses a lower form in about 4% of cases. r²SCAN relaxed that start, and moved the light atom (O#1) by ±0.02 Å along three axes. The other force constants began as the perfect supercell's in r²SCAN, with guessed springs for new bonds. Those that a local mode needs were then calculated, by further moves along it, until at least 95% of it lay along calculated moves. That analysis is by our own code. To compare methods, the screened hybrid HSE06 and the GGAs PBEsol and RPBE were each set to relax the defect in that cell, and to move it there along the highest of those modes, up to three (only the highest of a degenerate set), allowing for a small change in their shape. All keep that one lattice. Each method's own would change its values. There is no dispersion term, spin–orbit coupling, temperature or zero-point expansion of the lattice.", "lab_check": "For modes of heavier atoms, r²SCAN passed a check against 45 measured lines in semiconductors, with none in an oxide. It found no mode for one. Its harmonic values of the rest were 2.0% off on average and 9% at worst, and its changes between defects in one host were 8% off, with the right sign in 269 of the 270 that were over 3%. HSE06 was about 2% off, and PBEsol and RPBE 3 to 4% too low. Over both H and heavier atoms, 45 isotope shifts were 4.6% off. Most of the measured lines were read in abstracts, reviews and tables, and no mode in a gap of the host's bands was among them.", "known_error": "In 95 defects in oxides, nitrides and other crystals with wide gaps, a cell of about twice this size changed local modes by 0.5% on average and 2.6% at most, but for one that relaxed otherwise. A 2×2×2 k-mesh changed those of about 120 defects by 0.2% on average and 3% at most. Harder PAW files at 950 eV changed 115 defects' modes by 0.5% on average and 7% at most. Moving every atom changed three defects' by at most 0.2%. A mode near a band's edge can count as local in one cell and not in another, and one can be missed if it's weakly localised, above all in a gap, or if it lies mostly on a displaced neighbour. Under 1,000 cm⁻¹ HSE06's values, which come from its forces, are now and then rough. ", "definitions": "A local mode here lies outside the perfect crystal's phonon bands (over 1% above their top, or in a gap and 2.5% clear of them), and has at least 30% of its kinetic energy on the light atoms and their neighbours. The defect's other atoms may have modes of their own, which are given apart, and only where they were calculated and lie over 2% above the bands. The point group is that of the atoms within about 3 Å of the defect, to 0.05 Å. Modes that it makes degenerate are given as one, at their mean, since the cell's shape and its k-points can split them, and can lower the point group too. Wavenumbers are harmonic unless they're called anharmonic, and are for each element's commonest isotope. Whether a mode shows in infrared absorption or Raman scattering isn't calculated. A light atom's force constants and own wavenumbers are with every other atom held, along its three principal axes, and aren't lines of a spectrum. Its quartiles are those of the wavenumbers among which its kinetic energy along that axis is shared once all atoms move. Inside the host's bands these are rough, since they rest mostly on the perfect crystal's force constants, and are no sharp lines. A small v is a vacancy.", "structure_in_r²SCAN": {"shape": "One O lies between the sites, with 5 Ga at 1.89 to 2.47 Å and 3 N at 2.36 to 2.37 Å.", "point_group": "C3v", "atoms_Å": {"O#1": "0.000 0.000 0.000", "Ga#2": "1.503 0.855 -0.775", "Ga#3": "0.005 -1.729 -0.776", "Ga#4": "-1.496 0.864 -0.782", "N#5": "-1.732 0.999 1.247", "N#6": "0.005 1.954 -1.570", "N#7": "-1.695 -0.981 -1.572", "N#8": "0.017 -2.014 1.251"}, "largest_force_left_eV/Å": 0.01}, "electrons_in_r²SCAN": {"net_spin_μB": 0, "least_gap_within_one_spin_at_the_k_point_eV": 2.93, "energies_of_other_net_spins_above_it_unrelaxed_eV": {"2 μB": 3.12}}, "top_of_the_host's_phonon_bands_in_r²SCAN": "742 cm⁻¹, from the force constants of a perfect cell of 156 sites. Those lack the long-range field of the longest longitudinal optical waves, which may lie higher, or in a gap. Without that field a gap among the optical bands can also close, and a mode in it then isn't listed.", "local_modes": [{"r²SCAN_wavenumber_cm⁻¹": 864, "degeneracy": "unclear, as this cell splits it from a partner, or mixes it with another mode, or its partner was missed", "lies": "16% above the host's phonon bands", "shares_of_its_kinetic_energy": {"N#5": 0.79, "O#1": 0.13}, "moves_for_a_longest_of_1": {"O#1": "0.28 -0.17 -0.19", "N#5": "-0.82 0.46 0.35", "N#6": "0.01 0.01 -0.06", "N#7": "0.00 -0.02 -0.06", "N#8": "0.02 -0.08 0.01"}, "changes_of_bonds_with_those_moves": {"O#1–Ga#2": -0.25, "O#1–Ga#3": -0.26, "O#1–Ga#4": 0.23, "O#1–N#5": 1.36}, "isotopes_in_r²SCAN": [{"change": "¹⁸O in place of ¹⁶O at O#1", "wavenumber_cm⁻¹": 859, "shift_cm⁻¹": -5.3}, {"change": "¹⁵N in place of ¹⁴N at N#5", "wavenumber_cm⁻¹": 841, "shift_cm⁻¹": -22.8}], "by_method_cm⁻¹": {"r²SCAN": 864, "HSE06": 861, "PBEsol": 834, "RPBE": 852}, "methods'_range_as_%_of_their_mean": 3.5}, {"r²SCAN_wavenumber_cm⁻¹": 437, "degeneracy": 1, "lies": "in the gap between the host's phonon bands, from 342 to 538 cm⁻¹", "shares_of_its_kinetic_energy": {"O#1": 0.47, "Ga#4": 0.08, "Ga#2": 0.08, "Ga#3": 0.08, "N#6": 0.03, "N#7": 0.03, "N#8": 0.02}, "moves_for_a_longest_of_1": {"O#1": "0.10 -0.09 0.99", "Ga#2": "0.13 0.07 -0.13", "Ga#3": "0.00 -0.15 -0.12", "Ga#4": "-0.13 0.08 -0.13", "N#5": "-0.14 0.09 -0.07", "N#6": "-0.10 -0.22 0.12", "N#7": "0.12 0.19 0.11", "N#8": "-0.01 -0.14 0.18"}, "changes_of_bonds_with_those_moves": {"O#1–Ga#2": 0.56, "O#1–Ga#3": 0.51, "O#1–Ga#4": 0.72, "O#1–N#5": -0.31}, "direction_of_O#1's_move": "8° from the c axis", "isotopes_in_r²SCAN": [{"change": "¹⁸O in place of ¹⁶O at O#1", "wavenumber_cm⁻¹": 426, "shift_cm⁻¹": -11.3}], "by_method_cm⁻¹": {"r²SCAN": 437, "HSE06": 435, "PBEsol": 419, "RPBE": 416}, "methods'_range_as_%_of_their_mean": 5.0}, {"r²SCAN_wavenumber_cm⁻¹": 427, "degeneracy": "unclear, as this cell splits it from a partner, or mixes it with another mode, or its partner was missed", "lies": "in the gap between the host's phonon bands, from 342 to 538 cm⁻¹", "shares_of_its_kinetic_energy": {"O#1": 0.21, "N#5": 0.2, "N#7": 0.12, "N#8": 0.11, "N#6": 0.06}, "moves_for_a_longest_of_1": {"O#1": "-0.60 0.69 0.28", "Ga#2": "0.04 0.04 -0.04", "Ga#3": "0.00 -0.07 -0.05", "N#5": "0.00 -0.09 1.00", "N#6": "0.55 0.08 -0.11", "N#7": "0.41 -0.66 0.00", "N#8": "0.10 -0.11 -0.73"}, "changes_of_bonds_with_those_moves": {"O#1–Ga#2": 0.34, "O#1–Ga#3": 0.83, "O#1–Ga#4": -0.63, "O#1–N#5": -0.4}, "direction_of_O#1's_move": "73° from the c axis", "isotopes_in_r²SCAN": [{"change": "¹⁸O in place of ¹⁶O at O#1", "wavenumber_cm⁻¹": 421, "shift_cm⁻¹": -6.0}], "by_method_cm⁻¹": {"r²SCAN": 427, "HSE06": 419, "PBEsol": 409, "RPBE": 410}, "methods'_range_as_%_of_their_mean": 4.3}], "modes_above_the_bands_on_the_defect's_other_atoms": [{"r²SCAN_wavenumber_cm⁻¹": 855, "atom_with_the_largest_share": "N (66%), 2.4 Å from the nearest light atom, with Ga at 1.86 Å, Ga at 1.96 Å, Ga at 1.96 Å and Ga at 2.05 Å"}, {"r²SCAN_wavenumber_cm⁻¹": 852, "atom_with_the_largest_share": "N (64%), 2.4 Å from the nearest light atom, with Ga at 1.86 Å, Ga at 1.96 Å, Ga at 1.96 Å and Ga at 2.05 Å"}], "light_atoms_in_r²SCAN": [{"atom": "O#1", "neighbours_Å": {"Ga#2": 1.895, "Ga#3": 1.895, "Ga#4": 1.897, "N#5": 2.356}, "principal_axes": [{"axis": "-0.88 0.48 0.01", "force_constant_eV/Å²": 22.1, "own_wavenumber_cm⁻¹": 613, "quartiles_cm⁻¹": [430, 560, 740]}, {"axis": "0.48 0.88 0.00", "force_constant_eV/Å²": 21.4, "own_wavenumber_cm⁻¹": 604, "quartiles_cm⁻¹": [430, 530, 730]}, {"axis": "0.01 -0.01 1.00", "force_constant_eV/Å²": 14.0, "own_wavenumber_cm⁻¹": 487, "quartiles_cm⁻¹": [330, 440, 440]}]}], "bonds_by_method_Å": {"mean from O#1 to Ga#2, Ga#3 and Ga#4": {"r²SCAN": 1.895, "HSE06": 1.885, "PBEsol": 1.901, "RPBE": 1.923}}, "host_crystal": {"primitive_cell_Å": ["3.1839 0.0000 0.0000", "-1.5920 2.7574 0.0000", "0.0000 0.0000 5.1846"], "supercell_matrices": {"72 sites": [[-2, 1, 1], [2, -1, 1], [3, 3, 1]]}}, "run_times": ["r²SCAN relaxation, force constants and local modes, in VASP, in the small cell (73 atoms): 4,621 s on 16 vCPUs (AMD EPYC).", "HSE06 relaxation and displacements, in VASP, in the small cell (73 atoms): 4,629 s on 32 vCPUs (AMD EPYC).", "PBEsol relaxation and displacements, in VASP, in the small cell (73 atoms): 736 s on 16 vCPUs (AMD EPYC).", "RPBE relaxation and displacements, in VASP, in the small cell (73 atoms): 675 s on 16 vCPUs (AMD EPYC).", "r²SCAN single point at another spin, in VASP, in the small cell (73 atoms): 342 s on 16 vCPUs (AMD EPYC)."]}